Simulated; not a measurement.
{"film": "amorphous InGaZnO₄ of low density (4.75 g/cm³)", "defect": "an oxygen vacancy", "series": "Oxygen vacancies in amorphous InGaZnO₄ of low density (4.75 g/cm³), from site to site", "method": "Plane-wave PAW DFT in our DFT code, at the one k-point (¼, ¼, ¼) and at the film's own fixed lattice. r²SCAN found the structures, with the middle of a smooth cutoff at 330 eV in the searches and then at 540 eV. HSE06, DD-PBE0 and HISS are single points at those structures, at 510 eV. DD-PBE0 has 1/ε∞ = 0.337 of exact exchange, by the film's calculated ε∞, and HISS is a double range-separated hybrid. An even number of electrons was relaxed without spin, and then tested for a lower magnetic state in r²SCAN, but in the hybrids only at saddles with a narrow gap. \"HSE06, relaxed\" is no single point, but has each structure converged again in HSE06. At each charge DFT relaxed starting structures about the site, and for a full shell that stayed there a learned potential proposed more. The lowest form at the site was taken, which needn't be the lowest in the cell. Where hops were searched, it then settled, step by step, into any lower minimum that it reaches with its electrons kept, either over less than 0.2 eV or, if that minimum is no hop away, by a way no higher than its lowest hop. Values are for the settled form unless they say otherwise. A vacancy lies at that O site of the perfect film which is left over when all O are matched to those by the least movement, so it can move while trapped electrons stay on some of the same metals. An ionised one often settles at another site, and its main level then includes that move. Annealing, which wasn't done, would let an ionised one find lower sites and the glass close up further about it, and so raise its levels. A hop moves an O or H by over 1.5 Å to another site, or changes what an H is bonded to. It keeps any trapped electrons at every minimum and saddle on its way, and in r²SCAN has a barrier back of at least 0.15 eV. Its barrier is r²SCAN's highest saddle over the start, with no zero-point energy or correction for images. Where it has several, those within 0.1 eV of that one were tested too, and some lower ones, as where its prefactor is large. Its rate adds the waiting time over any of them that lengthens the wait by a quarter or more in some method. An untested one may still be the slowest. A rate is along that one way, and counts no time in any minimum but the start. A hop's end may fall further. A single hop may be undone, so these aren't the activation energies of diffusion. Climbing-image nudged elastic bands (NEBs) ran towards the likeliest neighbouring minima. A saddle was sought at each hump, and any that converged was relaxed down both sides, until saddles, or NEBs with no hump, joined the two ends, or a few rounds had run. The lowest hops found are given, with each sort of end in turn. Rates are from harmonic transition-state theory with quantum modes and no thermal expansion, times Skodje and Truhlar's tunnelling factor for a parabolic barrier. A prefactor is one saddle's rate divided by exp(−barrier/kT), so it includes the zero-point energy, which the barrier leaves out. Every method's rate has r²SCAN's prefactor, in which any other mode within 15 cm⁻¹ of zero counts as 15. The modes are the whole cell's, at the lower cutoff. Structures and charges are r²SCAN's. In, Ga and Zn count as bonded to O within 2.65, 2.35 and 2.5 Å, and to H within 2.45, 2.2 and 2.25. A bond to O is broken or made if it passes that by 0.15 Å on both sides. Coordinates are in Å from the O, the vacant site, the H or the middle of two H.", "film's_making": "The film is modelled by 8 cubic, periodic and stoichiometric cells of 168 atoms, with no surface and no hydrogen of their own. A learned potential cooled each from a melt, at 10 K/ps from 1,900 to 700 K, in a swollen box that it then released, which left it less dense, with wider voids. r²SCAN relaxed the cells to zero pressure, though a cube keeps a shear stress of about 1 GPa, and aged them: it put a vacancy (neutral, and +2) or a proton at each O, or a hydride beside each metal atom, relaxed, undid that and relaxed again, and kept any form that was over 0.04 eV lower with no O–O or metal–metal bond. A wider search can still find lower ones. A sputtered or ALD film isn't made so, and its structure may differ.", "known_errors": "At 34 sites r²SCAN's search was repeated with twice the effort and another seed. Of their 50 lowest barriers, 37 stayed within 0.05 eV. The rest moved by a median of 24%, and three several-fold, mostly as the defect began in another form. At the full cutoff and with opposite finite differences, 12 hops' r²SCAN prefactors moved by 0.08 of a decade (root mean square; 20%), but the harmonic approximation itself wasn't tested. Converged again in cells eight times as large, in r²SCAN at the lower cutoff, 61 barriers moved by 0.10 eV (root mean square; 12% of their mean), and most where the defect rearranges the film widely. Nine more had saddles whose filled level lay over r²SCAN's conduction edge or within 0.3 eV of it, and at least four of those ionised. Even with their electrons kept at the defect, the nine fell by 25% on average (17% in HSE06 at those structures), and two by over 75%. At the same structures, 31 r²SCAN barriers differed in VASP by 0.05 eV (root mean square; 6%). Against the RPA at the same structures, 36 barriers of defects with H were on average 12% lower in r²SCAN, and 7 to 8% in HSE06 and DD-PBE0, while HISS's scattered by 12%. For 24 of bare vacancies, the root mean square difference was 5% in HSE06 and DD-PBE0, 10% in r²SCAN and 14% in HISS. ", "lab_check": "We found no measured barrier or rate that is known to be this defect's, so these values are unchecked. Models of films' anneals and transistors' drift that were built on like calculations have missed their tests against measurements.", "cell": {"atoms": "In24 Ga24 Zn24 O96", "side_Å": 13.84, "film's_density_g/cm³": 4.75}, "site": "cell 6, site 164 (In3), an O that was chosen at random, apart from its cell's others", "charges": [{"charge": "+2", "start": {"vacant_O_site_in_the_perfect_film": {"its_metals_(and_how_many_O_each_has)": "In at 2.08 Å (5 O), In at 2.09 Å (6 O), In at 2.12 Å (5 O)", "Bader_charge_e": -1.26, "electron's_potential_energy_over_the_mean_at_O_eV": 0.51}}, "search": "12 relaxations at neighbouring places, 51 NEBs and 59 saddles, after pooling with another search in this cell", "hops": [{"hop": "the vacancy moves", "saddles_on_the_way": 1, "film's_change": {"furthest_move": "O by 1.60 Å", "move_over_0.5_Å": "3 O", "bonds_broken": "1 In–O", "bonds_made": "1 In–O"}, "saddle": {"its_unstable_mode_moves_most": "O", "moving_O's_metals": "In at 2.03 Å (6 O), In at 2.05 Å (5 O)", "atoms_within_3.5_Å_of_the_moving_O_xyz": "O 0.00 0.00 0.00; In 0.21 1.78 -0.96; In -0.56 -0.93 1.74; O 1.03 -2.38 1.34; O 1.85 0.87 -2.15; Ga 0.71 -2.87 -0.39; In -2.89 0.71 0.38; O -1.02 -2.67 -0.94; In 2.87 -0.38 -0.86; O -1.91 2.38 -0.58; O -2.08 0.57 2.25; O 1.06 2.96 0.61; O 1.92 -2.14 -1.61; O -0.63 1.57 -2.98", "imaginary_wavenumber_cm⁻¹": 155}, "end": {"metals_about_the_emptied_site": "In3Ga"}, "end_over_the_start_eV": {"r²SCAN": -0.19, "HSE06": -0.25, "DD-PBE0": -0.31, "HISS": -0.36, "HSE06, relaxed": -0.25}, "barrier_eV": {"r²SCAN": 0.35, "HSE06": 0.32, "DD-PBE0": 0.31, "HISS": 0.29, "HSE06, relaxed": 0.32}, "barrier's_range_across_methods": {"eV": 0.06, "percent_of_their_mean": 19}, "zero-point_change_eV": 0.0, "rates": {"100 °C": {"prefactor_THz": 6.8, "log10_of_the_rate_per_second": {"r²SCAN": 8.1, "HSE06": 8.5, "DD-PBE0": 8.7, "HISS": 8.9, "HSE06, relaxed": 8.5}, "range_in_decades": 0.8}, "250 °C": {"prefactor_THz": 7.2, "log10_of_the_rate_per_second": {"r²SCAN": 9.5, "HSE06": 9.8, "DD-PBE0": 9.9, "HISS": 10.0, "HSE06, relaxed": 9.8}, "range_in_decades": 0.6}, "400 °C": {"prefactor_THz": 7.4, "log10_of_the_rate_per_second": {"r²SCAN": 10.2, "HSE06": 10.5, "DD-PBE0": 10.6, "HISS": 10.7, "HSE06, relaxed": 10.5}, "range_in_decades": 0.4}}}, {"hop": "the vacancy moves", "saddles_on_the_way": 6, "film's_change": {"furthest_move": "O by 2.16 Å", "move_over_0.5_Å": "11 O, 3 In, 3 Zn and 2 Ga", "bonds_broken": "5 In–O, 1 Ga–O and 3 Zn–O", "bonds_made": "5 In–O, 3 Ga–O and 4 Zn–O"}, "saddle": {"its_unstable_mode_moves_most": "O", "moving_O's_metals": "In at 2.07 Å (5 O), Zn at 2.09 Å (4 O), In at 2.16 Å (5 O)", "atoms_within_3.5_Å_of_the_moving_O_xyz": "O 0.00 0.00 0.00; In 1.44 0.58 -1.37; Zn 0.08 1.81 1.04; In -1.65 -1.25 0.61; O -0.66 -0.96 2.47; O 2.07 1.73 0.51; In 1.02 -1.97 1.64; O -1.59 1.98 1.95; O 2.91 -1.05 0.83; O 0.64 0.41 -3.32", "imaginary_wavenumber_cm⁻¹": 57}, "end": {"metals_about_the_emptied_site": "In3Zn"}, "end_over_the_start_eV": {"r²SCAN": 0.25, "HSE06": 0.38, "DD-PBE0": 0.41, "HISS": 0.46}, "barrier_eV": {"r²SCAN": 0.78, "HSE06": 1.05, "DD-PBE0": 1.1, "HISS": 1.19, "HSE06, relaxed": 1.05}, "barrier's_range_across_methods": {"eV": 0.41, "percent_of_their_mean": 40}, "zero-point_change_eV": -0.07, "other_saddles_that_slow_it": [{"over_r²SCAN's_highest_eV": {"r²SCAN": -0.01, "HSE06": -0.21, "DD-PBE0": -0.27, "HISS": -0.3}, "imaginary_wavenumber_cm⁻¹": 60, "zero-point_change_eV": -0.01, "prefactor_THz": {"100 °C": 5.9, "250 °C": 5.8, "400 °C": 5.8}}, {"over_r²SCAN's_highest_eV": {"r²SCAN": -0.03, "HSE06": -0.04, "DD-PBE0": -0.04, "HISS": -0.04}, "imaginary_wavenumber_cm⁻¹": 76, "zero-point_change_eV": -0.07, "prefactor_THz": {"100 °C": 140.0, "250 °C": 120.0, "400 °C": 100.0}}], "rates": {"100 °C": {"prefactor_THz": 260.0, "log10_of_the_rate_per_second": {"r²SCAN": 2.3, "HSE06": 0.0, "DD-PBE0": -0.7, "HISS": -1.9, "HSE06, relaxed": 0.0}, "range_in_decades": 4.2}, "250 °C": {"prefactor_THz": 210.0, "log10_of_the_rate_per_second": {"r²SCAN": 5.3, "HSE06": 3.9, "DD-PBE0": 3.4, "HISS": 2.6, "HSE06, relaxed": 3.9}, "range_in_decades": 2.7}, "400 °C": {"prefactor_THz": 200.0, "log10_of_the_rate_per_second": {"r²SCAN": 7.0, "HSE06": 6.0, "DD-PBE0": 5.7, "HISS": 5.0, "HSE06, relaxed": 6.0}, "range_in_decades": 1.9}}, "notes": ["At the end, relaxing in HSE06 led to another structure, with a move of 1.0 Å, so that has no value.", "Its rates count the other saddles given too, while the barrier and the prefactor beside them are those of r²SCAN's highest alone. A height over it is from single points at both saddles, as the search left them, with spin tested only at a narrow gap. Relaxed HSE06 takes HSE06's."]}, {"hop": "the vacancy moves", "saddles_on_the_way": 6, "film's_change": {"furthest_move": "O by 2.14 Å", "move_over_0.5_Å": "6 O, 1 Zn, 1 In and 2 Ga", "bonds_broken": "3 In–O, 1 Ga–O and 1 Zn–O", "bonds_made": "4 In–O, 2 Ga–O and 2 Zn–O"}, "saddle": {"its_unstable_mode_moves_most": "O", "moving_O's_metals": "In at 1.99 Å (5 O), In at 1.99 Å (5 O)", "atoms_within_3.5_Å_of_the_moving_O_xyz": "O 0.00 0.00 0.00; In 0.82 -1.73 0.52; In -1.75 0.36 -0.88; O -0.51 1.82 -2.01; O -1.67 2.22 0.56; In 1.49 1.20 -2.30; O 2.94 -0.53 -0.19; Zn -1.11 1.45 2.42; O -0.91 -2.95 0.63; O 2.18 2.28 -0.61; Zn -0.48 3.20 -0.63; O 1.92 -1.61 2.27", "imaginary_wavenumber_cm⁻¹": 141}, "end": {"metals_about_the_emptied_site": "In2Zn"}, "end_over_the_start_eV": {"r²SCAN": 0.29, "HSE06": 0.33, "DD-PBE0": 0.29, "HISS": 0.32, "HSE06, relaxed": 0.31}, "barrier_eV": {"r²SCAN": 0.8, "HSE06": 0.83, "DD-PBE0": 0.82, "HISS": 0.88, "HSE06, relaxed": 0.8}, "barrier's_range_across_methods": {"eV": 0.08, "percent_of_their_mean": 9}, "zero-point_change_eV": 0.0, "rates": {"100 °C": {"prefactor_THz": 3.0, "log10_of_the_rate_per_second": {"r²SCAN": 1.6, "HSE06": 1.3, "DD-PBE0": 1.4, "HISS": 0.6, "HSE06, relaxed": 1.6}, "range_in_decades": 1.0}, "250 °C": {"prefactor_THz": 3.1, "log10_of_the_rate_per_second": {"r²SCAN": 4.8, "HSE06": 4.5, "DD-PBE0": 4.6, "HISS": 4.0, "HSE06, relaxed": 4.7}, "range_in_decades": 0.7}, "400 °C": {"prefactor_THz": 3.1, "log10_of_the_rate_per_second": {"r²SCAN": 6.5, "HSE06": 6.3, "DD-PBE0": 6.4, "HISS": 5.9, "HSE06, relaxed": 6.5}, "range_in_decades": 0.6}}}]}, {"charge": "0", "start": {"vacant_O_site_in_the_perfect_film": {"its_metals_(and_how_many_O_each_has)": "In at 2.08 Å (5 O), In at 2.09 Å (6 O), In at 2.12 Å (5 O)", "Bader_charge_e": -1.26, "electron's_potential_energy_over_the_mean_at_O_eV": 0.51}, "trapped_electrons": {"of_the_highest_filled_level": "In with 4 O has 19% (and gains 0.58 e), In with 5 O has 12% (and gains 0.38 e)", "closest_of_those_metals": "In–In at 3.14 Å, against 3.61 in the perfect film"}}, "search": "13 relaxations at neighbouring places, 11 NEBs and 12 saddles", "ionising": "It can give electrons to the conduction band. In r²SCAN the lowest such way found has its top 0.45 eV over the start. That is only an upper bound, and has no rate, since the band lies well over its true edge at this k-point. That way is lower than any hop that was found at this charge, so in r²SCAN it would probably ionise first.", "hops": [{"hop": "the vacancy moves", "saddles_on_the_way": 1, "film's_change": {"furthest_move": "O by 2.04 Å", "move_over_0.5_Å": "1 O and 2 In", "bonds_broken": "1 In–O", "bonds_made": "2 In–O"}, "saddle": {"its_unstable_mode_moves_most": "O", "moving_O's_metals": "In at 2.10 Å (5 O), In at 2.14 Å (4 O), In at 2.15 Å (5 O)", "atoms_within_3.5_Å_of_the_moving_O_xyz": "O 0.00 0.00 0.00; In 1.85 0.79 0.58; In -0.36 -2.02 -0.62; In -0.72 1.90 -0.72; O 0.61 2.49 0.84; In -0.81 -1.33 2.33; O 0.95 -1.59 -2.25; O 2.96 -1.01 0.09; O -2.08 1.18 -2.10; O -2.62 -0.07 1.85; O -2.35 -1.87 -1.26", "imaginary_wavenumber_cm⁻¹": 100}, "end": {"trapped_electrons": {"of_the_highest_filled_level": "In with 4 O has 18% (and gains 0.54 e), In with 4 O has 16% (and gains 0.54 e)", "closest_of_those_metals": "In–In at 2.89 Å, against 3.53 in the perfect film"}, "metals_about_the_emptied_site": "In3"}, "end_over_the_start_eV": {"r²SCAN": 0.56, "HSE06": 0.61, "DD-PBE0": 0.69, "HISS": 0.77, "HSE06, relaxed": 0.6}, "barrier_eV": {"r²SCAN": 0.83, "HSE06": 1.05, "DD-PBE0": 1.33, "HISS": 1.49, "HSE06, relaxed": 1.08}, "barrier's_range_across_methods": {"eV": 0.66, "percent_of_their_mean": 57}, "zero-point_change_eV": -0.06, "rates": {"100 °C": {"prefactor_THz": 14.0, "log10_of_the_rate_per_second": {"HSE06": -1.1, "DD-PBE0": -4.8, "HISS": -7.0, "HSE06, relaxed": -1.4}, "range_in_decades": 5.9}, "250 °C": {"prefactor_THz": 10.0, "log10_of_the_rate_per_second": {"HSE06": 2.9, "DD-PBE0": 0.2, "HISS": -1.3, "HSE06, relaxed": 2.6}, "range_in_decades": 4.2}, "400 °C": {"prefactor_THz": 9.0, "log10_of_the_rate_per_second": {"HSE06": 5.1, "DD-PBE0": 3.0, "HISS": 1.8, "HSE06, relaxed": 4.9}, "range_in_decades": 3.3}}, "notes": ["At the saddle, in r²SCAN, the highest filled level lies over the conduction edge or within 0.3 eV of it, so in a larger cell the band may take its electrons."]}]}], "note_on_the_runs": "A run of rough relaxations has up to four, with the time of all and the steps of the longest.", "run_times": ["rough r²SCAN relaxations of a search, in our DFT code, 7 runs (167 atoms): 69 to 476 s each on 8 vCPUs (AMD EPYC).", "rough r²SCAN bands, with their saddles and descents, in our DFT code, 62 runs (167 atoms): 181 to 1,781 s each on 8 vCPUs (AMD EPYC, AMD EPYC 9755, Intel Xeon).", "a rough r²SCAN saddle and its descents, in our DFT code, 2 runs (167 atoms): 440 to 442 s each on 4 vCPUs (AMD EPYC 9755).", "r²SCAN saddle search and single point, in our DFT code, 5 runs (167 atoms): 276 to 557 s each on 8 vCPUs (AMD EPYC, AMD EPYC 9755, Intel Xeon).", "single points in HSE06, DD-PBE0, HISS, with the search for lower states, in our DFT code, 7 runs (167 atoms): 41 to 57 s each on one H100.", "HSE06 saddle search and single point, in our DFT code, 3 runs (167 atoms): 31 to 39 s each on one H100.", "r²SCAN relaxation and single point, in our DFT code, 4 runs (167 atoms): 259 to 314 s each on 8 vCPUs (AMD EPYC, AMD EPYC 9755, Intel Xeon).", "HSE06 relaxation and single point, in our DFT code, 3 runs (167 atoms): 22 to 29 s each on one H100.", "the whole cell's rough r²SCAN force constants, by finite differences, in our DFT code, 6 runs (167 atoms): 201 to 261 s each on one H100.", "single points in HSE06, DD-PBE0, HISS, with the search for lower states, in our DFT code (167 atoms): 130 s on one H200.", "HSE06 saddle search and single point, in our DFT code (167 atoms): 39 s on one H200.", "HSE06 relaxation and single point, in our DFT code (167 atoms): 28 s on one H200.", "the whole cell's rough r²SCAN force constants, by finite differences, in our DFT code, 2 runs (167 atoms): 210 to 212 s each on one H200.", "single points in r²SCAN, HSE06, DD-PBE0, HISS, with the search for lower states, in our DFT code, 3 runs (167 atoms): 49 to 53 s each on one H100."]}